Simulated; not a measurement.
{"formula": "TlGe2Se4", "space_group": "Cm", "property": "orbital make-up of the electronic states", "method": {"name": "r²SCAN+rVV10, with Löwdin's projections of the states", "program": "our DFT code", "known_error": "In our tests on 61 crystals, our DFT code and VASP agreed within 0.05 eV on a centre and 1 point on a share nine times in ten, but another choice of orbitals often changes a share by 10 to 60% of itself, and typically moves a centre by 0.1 eV, or by 0.3 for an early metal's d and 0.7 for a metal's p."}, "notes": ["Our DFT code projects the states on free atoms' orbitals, made orthogonal by Löwdin's method, and our own script averages over energy, so counts and shares are approximate.", "A shell's centre is the mean energy of the middle 80% of its filled states, over all its element's atoms, and its marks are the means around their 10% and 90% points. Its count includes its share of the bonds, so a formally empty shell has one too.", "Energies are from the valence-band top, and states are counted down to −17 eV. A shell may have gaps between its marks, so its centre is a mean and needn't be a level. Weight in a distant band can pull a mark far out, and the centre too.", "The shares of the highest filled and the lowest empty state are means over any states that are degenerate with them. Those within 0.3 eV can differ, since a flatter band nearby can outweigh that state.", "The rest of the states lies in shells that aren't named, such as most elements' outer s, or in no orbital, as between the atoms.", "These states are calculated without spin–orbit coupling, which would split Se 4p and Tl 6p.", "The remaining notes are on the crystal's structure and ground state.", "The gap in r²SCAN+rVV10 is typically 20 to 30% too narrow, by our tests."], "values": {"filled_shells": {"Tl 6s": {"electrons_per_atom": 1.9, "centre_eV": -4.2, "lower_mark_eV": -5.6, "upper_mark_eV": -0.7}, "Tl 6p": {"electrons_per_atom": 0.9, "centre_eV": null, "lower_mark_eV": null, "upper_mark_eV": -0.9}, "Ge 4s": {"electrons_per_atom": 1.4, "centre_eV": -8.86, "lower_mark_eV": -14.3, "upper_mark_eV": -4.1}, "Ge 4p": {"electrons_per_atom": 2.2, "centre_eV": null, "lower_mark_eV": null, "upper_mark_eV": -1.8}, "Se 4p": {"electrons_per_atom": 4.4, "centre_eV": -2.46, "lower_mark_eV": -6.0, "upper_mark_eV": -0.7}}, "shares_within_0.3_eV_of_the_valence_band_top_percent": {"Se 4p": 72, "Tl 6s": 17, "Ge 4p": 4, "Tl 6p": 3, "Ge 4s": 3, "the rest": 2}, "shares_within_0.3_eV_of_the_conduction_band_bottom_percent": {"Se 4p": 46, "Ge 4s": 27, "Tl 6p": 10, "Ge 4p": 9, "Tl 6s": 1, "the rest": 9}, "shares_of_the_highest_filled_state_percent": {"Se 4p": 73, "Tl 6s": 21, "Tl 6p": 2, "Ge 4p": 2, "Ge 4s": 1, "the rest": 2}, "shares_of_the_lowest_empty_state_percent": {"Se 4p": 44, "Ge 4s": 27, "Tl 6p": 11, "Ge 4p": 8, "Tl 6s": 1, "the rest": 10}}, "structure": {"cell": {"a": 6.355, "b": 18.027, "c": 6.99, "beta": 96.86}, "sites": [["Tl", "4b", 0, 0.1533, 0], ["Ge", "2a", 0.4216, 0, 0.5516], ["Ge", "2a", 0.4909, 0, 0.0624], ["Ge", "4b", 0.492, 0.1913, 0.3908], ["Se", "2a", 0.1957, 0, 0.2638], ["Se", "2a", 0.1982, 0, 0.7934], ["Se", "4b", 0.0031, 0.332, 0.0676], ["Se", "4b", 0.1471, 0.1938, 0.5018], ["Se", "4b", 0.1763, 0.4024, 0.5827]], "relaxed_in": "r²SCAN+rVV10", "starting_structure": "a guess, made by putting other elements into another crystal's structure, and relaxing or resizing it with learned potentials"}, "ground_state": {"method": "r²SCAN+rVV10", "program": "our DFT code", "energy_above_hull_meV_per_atom": 3, "magnetic_order": "none"}, "notes_on_the_results": {"notes": ["Part of Tl 6p lies far down, among the s bands, which pull its lower mark down to −13.3 eV, and can pull its centre too, which comes out at −3.96 eV, so neither is given as a value.", "Part of Ge 4p lies far down, among the s bands, which pull its lower mark down to −13.1 eV, and can pull its centre too, which comes out at −5.16 eV, so neither is given as a value."]}, "run_times": {"this_property": ["Our DFT code, r²SCAN+rVV10 single point with density of states (14 atoms, 100 k-points, 800-point k-mesh for the density of states): 7.6 min on 16 vCPUs (Intel Xeon)."]}}